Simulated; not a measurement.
{"material": "Fm-3m HfB₁₂(100) on P4/nmm WO₃(001)", "family": "metals on semiconductors and insulators", "design": {"substrate": "WO3", "film": "HfB12", "fit": 1}, "method": "One abrupt interface between two stoichiometric slabs in vacuum, at 0 K, with the film strained to the substrate. Each crystal was relaxed beforehand in r²SCAN+rVV10 in VASP. The learned potential PET-MAD ranked its faces and endings, and with D3 chose the arrangement, and but for a ferromagnet set the film's thinning and inner displacements and each slab's far face, which DFT holds as they are. r²SCAN+rVV10 in our DFT code (PAW, 480 eV, dipole correction) relaxed up to 6 Å on each side of the interface, and the same atoms of each slab alone, for up to three pairs of endings. The values are those of the pair with the highest work of separation less what its two cuts cost in the potential. Band edges are those of the unstrained bulk crystals in HSE06, plus any spin–orbit shift from r²SCAN in VASP, lined up by the atoms' potentials in each slab's middle, and followed to the interface along any field there.", "check_against_measurements": {"summary": "The barriers were compared with published measurements on 249 pairs, whatever face was measured and with a pair's two barriers related by its measured gap, and were 0.45 eV off for electrons and 0.53 for holes (root mean square), with the largest misses on wide gaps. Their differences between two substrates under one metal beat predicting none, though for electrons only narrowly without the gaps of over 5 eV, but those between two metals on one substrate didn't: they were 0.44 eV off against 0.38, though 70% of those measured at 0.2 eV or more had the right sign. The works were compared with those of 62 pairs, mostly from liquid drops on ceramics or glass and then raised by 28% (the median by which the solid metals' calculated surface energies exceed their liquids' measured surface tensions), and were 0.76 J/m² too high on average, most of all on nitrides, SiC and diamond, and their differences were worse than predicting none (1.04 against 0.54 J/m²). The dipole is unchecked. Where two metals' barriers were calculated to differ by 0.65 eV or more, the measured difference was typically a third of that, so a ranking of metals is the calculation's, and may not hold in real contacts. The 25 electron barriers that were calculated at 0.6 eV or less, with 1.5 eV or more for holes, were 0.5 eV too low on average. About a fifth of the library was added after this comparison: most of its magnets, ordered alloys and semimetals, every crystal of over 24 atoms, and those with Pr, Nd or a noble gas. Eleven electron barriers with those metals, seven of them Cr's, were then 0.77 eV off, or 0.43 without Cr on BN, which was 2.2 eV too low. Three more were stopped unfinished.", "properties": {"electron barrier": {"bar": "missed, with an error in a change of substrate of 0.63 eV, against a bar of 0.40 and 1.31 for predicting no change", "least_change_taken_as_resolved": "0.65 eV"}, "hole barrier": {"bar": "missed, with an error in a change of substrate of 0.80 eV, against a bar of 0.40 and 1.71 for predicting no change", "least_change_taken_as_resolved": "0.8 eV"}}, "failed": {"a barrier's change between two metals on one substrate": "an error of 0.44 eV, against a bar of 0.40 and 0.38 for predicting no change", "work of separation": "an error in a change of 1.04 J/m², against a bar of 0.45 and 0.54 for predicting no change"}}, "known_limit": "An outer plane is only partly filled on WO₃(001) (which keeps O of a plane of O₂). Such a face's bare levels may be far from a real surface's, and so may the line-up where the crystals hardly bond. Against measurements of liquid metals on crystals with a gap, this method's works of separation did worse than predicting no change. They are those of ideal, clean faces, and can be many times the measured ones, above all on diamond, SiC and nitrides. Where a line on other endings gives only their values, their warnings weren't printed. Such an ending may have a field, charge in its bands, next to no gap or rearranged atoms, as about half of those in a test of junctions did.", "warnings": ["Nothing tests whether the two crystals would react, or whether this interface could be grown. Other faces, endings or oxygen contents can give very different values."], "caution": "Some of these results are doubtful; see the notes after them.", "substrate": {"formula": "WO3", "space_group": "P4/nmm", "lattice_lengths_A": [5.302, 5.302, 3.92], "face": "(001)", "cells_in_the_ending": 1, "outer_planes_before_relaxing": "O, WO₄ at 2.0 Å, W at 2.3 Å", "hse06_gap_eV": 1.66, "spin_orbit_coupling_included": true, "bare_ionisation_energy_eV": 8.55, "bare_electron_affinity_eV": 6.88}, "film": {"formula": "HfB12", "space_group": "Fm-3m", "lattice_lengths_A": [7.364, 7.364, 7.364], "face": "(100)", "cells_in_the_ending": 1, "outer_planes_before_relaxing": "HfB₄, B₄ at 1.3 Å, B₄ at 2.4 Å", "bare_work_function_eV": 4.18}, "fit": "1 cell of HfB₁₂(100) on 1 of WO₃(001), with [01-1] along [100], in 28.1 Å² and 87 atoms; the film is strained by +1.8% and +1.8% in the plane and −0.9% along its normal", "values": {"electron_barrier_eV": -0.65, "hole_barrier_eV": 2.32, "work_of_separation_J_per_m2": 1.48, "shortest_distance_across_A": 1.97, "interface_dipole_eV": -2.05}, "standard_errors": {"work_of_separation_J_per_m2": 0.14, "electron_barrier_eV": 0.67, "hole_barrier_eV": 0.67, "interface_dipole_eV": 0.25, "shortest_distance_across_A": 0.29}, "definitions": {"electron_barrier_eV": "The substrate's conduction edge less the Fermi level.", "hole_barrier_eV": "The Fermi level less the substrate's valence edge.", "work_of_separation_J_per_m2": "The energy to part the interface into two relaxed slabs, with the film still strained.", "shortest_distance_across_A": "The shortest distance between an atom of the substrate and one of the film.", "interface_dipole_eV": "How far joining raises the film's levels against the substrate's, from where a common vacuum level puts them.", "standard_errors": "Rough allowances for tied endings, a field in a slab or charge in r²SCAN's bands. They aren't statistical, and leave out the method's own error."}, "search": ["the learned potential PET-MAD, with D3's dispersion, relaxed 32 placings of 2 pairs of endings, and has a work of separation of 1.40 J/m² for this one", "WO₃ ends, before relaxing and in one cell of its face, in O, WO₄ at 2.0 Å, W at 2.3 Å", "HfB₁₂ ends, before relaxing and in one cell of its face, in HfB₄, B₄ at 1.3 Å, B₄ at 2.4 Å"], "other_endings": ["in the same DFT with HfB₁₂ ending in B₄, B₄ at 1.2 Å, HfB₄ at 2.4 Å, which ranks 0.28 J/m² behind: electron barrier −0.41 eV, hole barrier 2.07 eV, dipole −1.54 eV and work of separation 1.20 J/m²", "another pair of endings ties with the first, in this ranking or in the potential's alone, so its values could have come first"], "bonding": "shortest distance across 1.97 Å (Hf–O, the film's atom first); contacts within 1.17 times their covalent radii and 0.7 Å of both atoms' shortest: Hf–O 3.6 per nm² at 1.97 Å", "structure": {"cell_A": [[5.302, 0.0, 0.0], [0.0, 5.302, 0.0], [0.0, 0.0, 48.0]], "symbols": "O W O O O O W O O W O O O O W O O W O O O O W O O W O O O O W O O W O O O O W O O W O O O O W O B B B B B B B B Hf B B B B B B B B B B B B Hf B B B B B B B B B B B B Hf B B B B", "substrate_atoms": 48, "positions_from_the_learned_potential_A": [[5.3, 2.65, 6.53], [0.01, 2.65, 8.22], [3.95, 1.3, 8.49], [1.35, 1.3, 8.49], [1.35, 4.01, 8.48], [3.94, 4.0, 8.48], [2.66, 0.0, 8.91], [5.3, 2.66, 10.54], [2.65, 5.3, 10.63], [0.0, 2.65, 12.29], [3.98, 1.33, 12.55], [1.33, 1.33, 12.55], [1.33, 3.98, 12.55], [3.98, 3.98, 12.55], [2.65, 0.0, 12.81], [0.0, 2.65, 14.46], [2.65, 0.0, 14.56], [0.0, 2.65, 16.22], [3.98, 1.33, 16.47], [1.33, 1.33, 16.47], [1.33, 3.98, 16.47], [3.98, 3.98, 16.47], [2.65, 0.0, 16.73], [0.0, 2.65, 18.38], [2.65, 0.0, 18.48], [0.0, 2.65, 20.14], [3.98, 1.33, 20.39], [1.33, 1.33, 20.39], [1.33, 3.98, 20.39], [3.98, 3.98, 20.39], [2.65, 0.0, 20.65], [0.0, 2.65, 22.3], [2.65, 0.0, 22.4], [0.0, 2.65, 24.06], [3.98, 1.33, 24.31], [1.33, 1.33, 24.31], [1.33, 3.98, 24.31], [3.98, 3.98, 24.31], [2.65, 0.0, 24.52], [0.03, 2.63, 26.21], [2.64, 0.01, 26.34], [5.29, 2.66, 27.92], [3.98, 1.37, 28.3], [1.28, 1.34, 28.36], [1.33, 3.94, 28.31], [4.02, 3.98, 28.25], [2.64, 0.01, 28.37], [2.71, 5.25, 30.18], [3.88, 4.08, 41.47], [1.88, 0.78, 41.47], [2.3, 4.5, 41.38], [3.48, 0.37, 41.38], [4.88, 3.09, 40.68], [0.89, 1.78, 40.68], [1.27, 3.47, 40.43], [4.5, 1.39, 40.44], [2.88, 5.08, 39.0], [0.19, 4.23, 39.26], [0.28, 0.63, 39.26], [3.74, 2.48, 39.26], [2.03, 2.39, 39.26], [1.14, 1.53, 38.0], [4.63, 3.34, 38.0], [4.65, 1.54, 38.01], [1.13, 3.32, 38.01], [1.99, 0.68, 36.81], [3.78, 4.19, 36.81], [3.78, 0.68, 36.81], [1.99, 4.19, 36.82], [0.24, 2.43, 35.63], [2.87, 1.56, 35.55], [2.82, 3.25, 35.59], [1.11, 5.1, 35.55], [4.72, 5.14, 35.59], [3.83, 4.14, 34.46], [2.01, 0.65, 34.25], [2.01, 4.15, 34.3], [3.82, 0.65, 34.3], [4.73, 3.24, 33.32], [1.27, 1.4, 32.9], [1.17, 3.35, 33.0], [4.62, 1.49, 33.0], [2.97, 5.0, 32.14], [5.23, 3.98, 31.83], [0.16, 0.31, 32.1], [3.99, 2.73, 31.83], [2.35, 2.51, 32.09]], "relaxed_positions_A": [[5.3, 2.65, 6.53], [0.01, 2.65, 8.22], [3.95, 1.3, 8.49], [1.35, 1.3, 8.49], [1.35, 4.01, 8.48], [3.94, 4.0, 8.48], [2.66, 0.0, 8.91], [5.3, 2.66, 10.54], [2.65, 5.3, 10.63], [0.0, 2.65, 12.29], [3.98, 1.33, 12.55], [1.33, 1.33, 12.55], [1.33, 3.98, 12.55], [3.98, 3.98, 12.55], [2.65, 0.0, 12.81], [0.0, 2.65, 14.46], [2.65, 0.0, 14.56], [0.0, 2.65, 16.22], [3.98, 1.33, 16.47], [1.33, 1.33, 16.47], [1.33, 3.98, 16.47], [3.98, 3.98, 16.47], [2.65, 0.0, 16.73], [0.0, 2.65, 18.38], [2.65, 0.0, 18.48], [0.0, 2.65, 20.14], [3.98, 1.33, 20.39], [1.33, 1.33, 20.39], [1.33, 3.98, 20.39], [3.98, 3.98, 20.39], [2.65, 0.0, 20.65], [0.0, 2.65, 22.3], [2.65, 0.0, 22.4], [0.0, 2.65, 24.06], [3.98, 1.33, 24.31], [1.33, 1.33, 24.31], [1.33, 3.98, 24.31], [3.98, 3.98, 24.31], [2.65, 0.0, 24.56], [0.03, 2.63, 26.22], [2.64, 0.01, 26.36], [5.3, 2.65, 27.93], [3.98, 1.37, 28.34], [1.29, 1.33, 28.38], [1.32, 3.94, 28.35], [4.01, 3.98, 28.28], [2.65, 0.0, 28.42], [2.71, 5.25, 30.24], [3.89, 4.06, 41.6], [1.89, 0.77, 41.59], [2.3, 4.48, 41.51], [3.49, 0.36, 41.51], [4.89, 3.08, 40.81], [0.9, 1.76, 40.8], [1.28, 3.46, 40.56], [4.51, 1.38, 40.57], [2.89, 5.07, 39.12], [0.2, 4.22, 39.39], [0.29, 0.62, 39.39], [3.75, 2.46, 39.39], [2.04, 2.37, 39.39], [1.15, 1.51, 38.13], [4.64, 3.32, 38.13], [4.66, 1.53, 38.13], [1.14, 3.31, 38.14], [2.0, 0.67, 36.94], [3.79, 4.17, 36.94], [3.79, 0.67, 36.94], [2.0, 4.18, 36.94], [0.23, 2.43, 35.89], [2.85, 1.53, 35.65], [2.83, 3.24, 35.69], [1.14, 5.11, 35.65], [4.73, 5.13, 35.69], [3.86, 4.1, 34.55], [2.04, 0.62, 34.34], [2.04, 4.14, 34.4], [3.82, 0.63, 34.4], [4.77, 3.2, 33.43], [1.3, 1.37, 32.97], [1.21, 3.32, 33.1], [4.64, 1.45, 33.1], [2.98, 4.99, 32.17], [5.28, 3.94, 31.94], [0.19, 0.32, 32.17], [4.02, 2.69, 31.94], [2.34, 2.48, 32.17]], "largest_force_eV_per_A": 0.05}, "notes_on_the_results": {"warnings": ["Alone, the slab of WO₃ carries a field, by which its bare levels were moved 0.13 eV.", "The Fermi level has reached r²SCAN's own conduction band, whose carriers hold it back, so the barriers are less sure. The edges are read just behind the relaxed atoms.", "A negative barrier's size isn't reliable, since the edges were corrected after the charge had settled, and the k-mesh misses the band's extremum. It means that there is little or no barrier, and that the other is about the gap."]}, "run_times": ["structure search with the learned potential PET-MAD and D3 (87 atoms): 193 s on 16 vCPUs (AMD EPYC).", "r²SCAN+rVV10 potentials and edges of a bulk crystal in our DFT code (8 atoms): 8 s on 16 vCPUs (Intel Xeon).", "HSE06 band edges of a bulk crystal in our DFT code (8 atoms): 5 s on 16 vCPUs (AMD EPYC).", "r²SCAN+rVV10 relaxation of a slab in our DFT code, 5 runs (39 to 87 atoms): 23 to 267 s each on 16 vCPUs (AMD EPYC).", "r²SCAN+rVV10 single point of a slab in our DFT code, 5 runs (39 to 87 atoms): 16 to 105 s each on 16 vCPUs (AMD EPYC)."]}